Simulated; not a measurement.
{"what": "One Ar atom of 50 eV hits Si(100)-(2×1), with one H on each dimer atom, at 30° from the normal, as an ion from a plasma would", "aimed_at": "point 1 of an evenly scattered sequence, travelling at 198° from the x axis", "series": "Other records change one of the energy, the projectile, the angle, the aim and the surface.", "method": "Born–Oppenheimer dynamics on r²SCAN forces from plane-wave PAW DFT in VASP, at a cutoff of 400 eV, with the PAW files Si_GW, H_GW and Ar_GW, the Γ point, Gaussian smearing of 0.08 eV and no dipole correction. Our script moved the atoms by velocity Verlet, with a varying time step. The slab was relaxed in r²SCAN, to forces of 0.04 eV/Å, and starts at rest, with no thermal or zero-point motion. The Ar arrives as a neutral atom with 50 eV far from the surface, and stands for an ion that has been neutralised on its way in. The atoms at the slab's back are on weak springs, with friction and a mass of at least 16 daltons, so that they take up the shock as a deep solid would. Atoms over 6.1 Å to the side of the first contact have a weaker friction, which takes up what would have spread sideways, unless the projectile has touched them or they're off their sites. Spin-polarised states are tried as atoms come loose. They're also tried every 70 steps while a bond is broken. From 368 fs on, up to 32 more trials come every four steps while a recoil of B, C, N, O, S, Se, Mo or W that has been torn from its bonds has no moment, or has come back with a high spin (when a lower one is tried), and up to 20 of them every ten steps while a bond is broken and there's no spin. A torn recoil counts as loose. If a trial's state is lower, and the atom or group that gains the moment is loose, that gets the difference back as motion, having been pulled back by too high a state. Otherwise the difference is lost. Whatever comes clear of the slab is taken out of the cell, and its energy is corrected for the rest of its way by calculating it and the slab apart. The run ends 60 fs after the last atom had 1 eV or was on its way out, or at a limit of time or steps. It goes on for up to 510 fs after the hardest collision while a halogen, or a projectile heavier than He, is driven in and most of the energy is potential, since it may then rebound. If a bond has changed, an atom other than H is over 2 Å from its place, or the slab has gained or lost an atom, it's then relaxed with its back held, which is a sudden quench.", "surface": "The slab was cut from the bulk crystal, with 7 atomic layers and an H-capped back. The lowest 2 layers and their H are held. This is the flat monohydride, whereas a wafer that was last cleaned in HF is rougher and richer in H. For this impact it was repeated sideways, to 2 times the area and thickened by 2.7 Å of its crystal. The cell is Si₁₄₄H₄₈, over 236 Å², and 13.1 Å thick. Here only 64 atoms count as its back, and the rest are free.", "known_errors": "This is one trajectory, and no yield or mean. The first collision changes smoothly with the aim and the energy, but what leaves and what damage stays can change wholly with a shift of a few tenths of an Å, as a real surface's vibrations would bring. The surface is undamaged, where one under a plasma is soon disordered. The electrons stay in their ground state, so an ion's neutralisation energy and any heating of the electrons are left out. Along the part of its path that lies no more than 1 Å outside the slab, Lindhard and Scharff's formula puts the projectile's loss to them at 3.9 eV (8% of its energy), which is only a rough guide for so slow an atom. The usual cells' sizes and frictions were tested with the learned potential NEP89 and a ZBL repulsion, on 780 impacts of Ar at 25 to 75 eV on 13 surfaces, against cells of about 800 to 1,500 atoms, which for the amorphous ones were wider but no deeper. The projectile's fate was the same in 97%, and the energy that it kept differed by a mean 0.4% of the impact's. Where either cell lost an atom off its top, both lost as many in about 70%. The counts of broken bonds differed by 28% of their mean. This sort of impact hasn't been checked against measurements.", "doubts": ["Some of these results are doubtful; see the notes after them."], "depths": "Depths count down from the host's top, which is the highest atom of its own elements in the slab at rest, outside any loose molecule, and are negative above that. Bonds are judged by distance.", "first_atoms_near_the_line_of_flight_in_r²SCAN": [{"atom": "H", "depth_Å": -1.4, "off_the_line_by_Å": 1.78, "bonded_to": "1 Si", "its_shortest_bond_Å": 1.49, "Bader_charge_e": -0.62}, {"atom": "Si", "depth_Å": 0.0, "off_the_line_by_Å": 1.8, "bonded_to": "3 Si and 1 H", "its_shortest_bond_Å": 1.49, "Bader_charge_e": 0.69}, {"atom": "Si", "depth_Å": 1.21, "off_the_line_by_Å": 1.58, "bonded_to": "4 Si", "its_shortest_bond_Å": 2.35}, {"atom": "Si", "depth_Å": 2.45, "off_the_line_by_Å": 1.69, "bonded_to": "4 Si", "its_shortest_bond_Å": 2.38}], "outcome_in_r²SCAN": "The Ar is still trapped at the end, and once relaxed lies 5.5 Å beneath the host's top, 2.57 Å from the nearest Si. Nothing leaves within 458 fs. Once relaxed, atoms of the slab that have moved by over 1 Å: 2 Si (the deepest began 6.7 Å beneath the host's top). The furthest move is 1.39 Å. Bonds between its remaining atoms that are broken: 1 Si–Si. New ones: none.", "the_trajectory_in_r²SCAN": {"fs": 458, "steps": 400, "the_projectile's_greatest_depth_Å": 6.42, "its_closest_approaches_Å": {"H": 2.07, "Si": 1.58}, "falls_to_a_lower_electronic_state": ["0.28 eV at 74 fs", "0.13 eV at 369 fs", "0.01 eV at 431 fs"], "greatest_kinetic_energy_of_one_of_the_slab's_atoms_eV": {"Si": {"in_the_trajectory": 8.25, "from_a_head-on_collision_of_two_free_atoms": 48.48}, "H": {"in_the_trajectory": 0.63, "from_a_head-on_collision_of_two_free_atoms": 4.8}}, "where_the_energy_is_at_the_end_eV": {"the_motion_of_all_that_left": 0.0, "the_motion_of_all_that_stayed": 11.84, "potential_energy": 21.12, "taken_up_by_friction": 16.71, "lost_in_changes_of_electronic_state": 0.43, "lost_by_the_total's_error": -0.09}, "some_steps": {"columns": ["fs", "the projectile's depth, Å", "its kinetic energy, eV", "its nearest atom, Å", "the slab's kinetic energy, eV", "the potential energy, eV"], "rows": [[0.8, -2.74, 50.01, "H 2.97", 0.0, -0.01], [5.0, -2.17, 49.9, "H 2.49", 0.0, 0.1], [9.2, -1.61, 49.41, "H 2.15", 0.04, 0.56], [13.4, -1.05, 48.25, "H 2.09", 0.27, 1.5], [17.7, -0.48, 46.41, "Si 2.17", 0.56, 3.04], [22.1, 0.09, 43.86, "Si 2.00", 0.55, 5.59], [26.6, 0.66, 41.59, "Si 2.10", 1.11, 7.28], [31.3, 1.23, 38.83, "Si 2.02", 1.95, 9.17], [39.4, 2.17, 26.66, "Si 1.58", 5.74, 17.6], [47.7, 3.01, 21.25, "Si 1.82", 12.81, 15.92], [94.8, 5.42, 1.37, "Si 2.03", 17.11, 31.02], [274.4, 5.65, 0.5, "Si 2.78", 11.49, 28.8], [435.5, 6.25, 0.17, "Si 2.64", 12.29, 21.52]]}}, "the_hardest_collision": {"about": "The step with the greatest force on the projectile, before anything had left. Its potential energy counts from the slab at rest and the projectile far away, and is a single point in each method on r²SCAN's structures. ", "fs": 39.4, "depth_Å": 2.17, "nearest_atom": "Si", "distance_Å": 1.58, "r²SCAN_force_eV_per_Å": 28.3, "the_projectile's_kinetic_energy_eV": 26.66, "potential_energy_eV": {"r²SCAN": 17.6, "r²SCAN+rVV10": 17.4, "PBEsol": 16.46, "RPBE": 18.12}, "the_methods'_spread": "1.66 eV, which is 3% of the impact's energy"}, "afterwards": {"about": "The slab was relaxed in r²SCAN to forces of 0.07 eV/Å, which can leave a few tenths of an eV of strain. The lasting energy is that of this slab over the untouched slab's and the free projectile's. The other methods' are single points on r²SCAN's structures. One k-point couples the damage to its periodic images, so each method's value includes +0.29 eV, by which a shifted 2×2 mesh changes r²SCAN's on the same structures. Each atom's places are those of its periodic image that began nearest the first contact, which needn't be the one that was pushed.", "lasting_energy_eV (negative is downhill)": {"r²SCAN": 6.79, "r²SCAN+rVV10": 6.58, "PBEsol": 5.83, "RPBE": 6.85}, "methods_on_its_sign": "they agree", "starting_places_with_no_like_atom_within_1_Å": "2 Si", "the_projectile's_place": "-4.42 -2.15 -5.46", "the_furthest_moves_of_over_1_Å": ["Si from -5.54 -2.74 -5.30 to -6.35 -3.57 -4.53", "Si from -4.18 -1.38 -6.66 to -3.51 -0.67 -7.37"]}, "starting_structure": {"about": "36 atoms at and beneath the first contact, relaxed in r²SCAN. All places are in Cartesian Å, with x and y from the aim, and z from the host's top. The line of flight crosses x = y = 0 at z = 3.39.", "cell": [[10.872, 10.872, 0.0], [-10.872, 10.872, 0.0], [0.0, 0.0, 27.1]], "r²SCAN_gap_on_these_k-points_eV": 1.33, "atoms": ["H -2.99 0.15 1.40", "H -0.01 -2.83 1.39", "H -0.27 2.87 1.40", "H 2.71 -0.12 1.39", "Si -3.37 0.52 0.00", "Si -0.65 3.24 0.00", "Si -6.08 -2.19 0.00", "Si 2.07 -4.91 0.00", "Si 0.37 -3.21 -0.01", "Si 3.08 -0.49 -0.01", "Si -5.07 2.23 -0.01", "Si -2.35 4.94 -0.01", "Si -1.58 1.45 -1.21", "Si -4.29 -1.27 -1.21", "Si 1.14 4.17 -1.21", "Si -4.14 4.01 -1.22", "Si 1.30 -1.42 -1.22", "Si -1.42 -4.14 -1.22", "Si 4.01 1.30 -1.22", "Si -0.14 0.02 -2.45", "Si -2.86 -2.70 -2.45", "Si 2.58 2.73 -2.45", "Si -2.85 2.73 -2.71", "Si 2.58 -2.71 -2.71", "Si -5.57 0.01 -2.71", "Si -0.14 -5.43 -2.71", "Si -1.50 -1.35 -3.84", "Si 1.22 1.37 -3.84", "Si -4.22 -4.06 -3.84", "Si -4.21 1.37 -4.03", "Si 1.22 -4.07 -4.03", "Si -1.49 4.09 -4.03", "Si -2.82 -0.02 -5.30", "Si -0.16 -2.68 -5.29", "Si -0.11 2.70 -5.30", "Si 2.55 0.04 -5.29"]}, "notes_on_the_results": {"doubts": ["The run reached its limit of steps at 458 fs, while an atom was still fast or loose or might rebound, so more might yet have happened."]}, "run_times": ["r²SCAN relaxation in VASP (192 atoms): 1,666 s on 32 vCPUs (AMD EPYC).", "single points of a free atom or molecule in VASP, in several spin states (r²SCAN) (1 atoms): 32 s on 16 vCPUs (AMD EPYC).", "a leg of a r²SCAN trajectory in VASP, 9 runs (193 atoms): 6,960 to 7,473 s each on 32 vCPUs (AMD EPYC, Intel Xeon).", "single points in VASP (r²SCAN, r²SCAN+rVV10, PBEsol, RPBE), 3 runs (192 to 193 atoms): 317 to 907 s each on 32 vCPUs (AMD EPYC, Intel Xeon).", "single points of a free atom or molecule in VASP, in several spin states (r²SCAN, r²SCAN+rVV10, PBEsol, RPBE) (1 atoms): 54 s on 16 vCPUs (AMD EPYC).", "r²SCAN relaxation in VASP, after an impact (193 atoms): 5,525 s on 32 vCPUs (AMD EPYC).", "single point in VASP (r²SCAN), 2 runs (192 to 193 atoms): 576 to 1,155 s each on 32 vCPUs (Intel Xeon).", "r²SCAN single point in VASP, with Bader's charges by critic2 (192 atoms): 299 s on 32 vCPUs (Intel Xeon)."]}